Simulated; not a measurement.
{"subject": "Segregation of Si to the Σ9 (221)[1-10] symmetric tilt boundary of Mo (bcc)", "series": ["Guests at the Σ9 (221)[1-10] symmetric tilt boundary of Mo (bcc), in which the guest changes", "Si at the grain boundaries of Mo (bcc), in which the boundary changes", "Si at the Σ9 (221)[1-10] symmetric tilt boundary of bcc metals, in which the host changes"], "method": "Plane-wave PAW r²SCAN, at a cutoff of 450 eV, with no spin–orbit coupling, zero-point energy or entropy. The periodic cell has 144 sites and one guest for every 0.89 nm² of the boundary, 9.5 Å from its images. Its size is fixed, and its second boundary, whose atoms are held, is 12.9 Å away. The learned potential PET-MAD proposed forms at the boundary from 78 starts. r²SCAN relaxed 7 of those forms, mostly the likeliest to be lowest. The perfect crystal, in a cell of 128 sites, was searched likewise. The starts had the guest both on sites and in holes, and an atom that it replaces goes to the perfect crystal. A guest beside a vacancy wasn't tried, and a large one may lie lower there. Relaxations ran to 0.015 eV/Å, looser than the program's default, on 4 k-points with a Gaussian smearing of 0.25 eV. Each energy is a single point on 26 k-points, at a smearing of 0.15 eV, with a search for lower electronic states, extrapolated to no smearing. In those the program solves a few k-points and interpolates to the rest, which isn't its default, and the search's trials take a coarser mesh. The other cells' meshes are about as dense. The other methods are such single points on r²SCAN's lowest structures, scaled to their own volume of Mo: PBEsol (300 eV, lengths × 0.9932) and RPBE (300 eV, lengths × 1.008). Neighbours are an element's atoms up to 1.25 times as far as its nearest. A segregation energy is a form's energy less that of the guest's lowest form in the perfect crystal, so a negative one means that the boundary binds it. Whether the guest would dissolve or precipitate isn't tested.", "known_errors": "In our tests on 14 cases in metals, twice the area moved the lowest segregation energy by 0.04 eV on average (6% of the mean size, and at most 0.20 eV), and the change in the work of separation by 0.05 eV on average (5% of the mean size, and at most 0.39 eV). Harder searches on other potentials found a form over 0.05 eV lower, in the bulk or at the boundary, in none of 40 random cases, and on the faces in 1 of 40.", "lab_check": "This sort missed its lab check, of segregation energies in metals. Differences between guests' enthalpies in one metal were off by 0.43 eV, or 139% of their measured size. The median of three of our higher-energy boundaries stood for a polycrystal. Ours is the lowest site's energy at 0 K, while a measurement is made hot, and averages over many sites.", "clean_boundary": {"method": "r²SCAN", "crystal": "bcc", "sigma": 9, "disorientation_deg": 38.94, "energy_J_m2": 2.258, "excess_volume_A": 0.25, "work_of_separation_J_m2": 4.32, "roomiest_hole_radius_A": 2.11, "roomiest_hole_radius_in_the_bulk_A": 1.76, "repeat_in_coincidence_cells": 1, "found_by": "A search of 2,427 trials on interatomic potentials, ranked by the learned PET-MAD, varied the grains' slide, the boundary's number of atoms and its repeat, at the crystal's composition. r²SCAN relaxed the lowest candidates, and this is the lowest of those that ended soundly, or the simplest that ties with it. Another form lies within 3% of its energy."}, "in_the_perfect_crystal": [{"form": "in place of Mo", "r²SCAN": {"site_without_the_guest": {"neighbours": "14 Mo at a mean 2.91 Å", "Voronoi_volume_A3": 15.6}, "guest_to_neighbours_A": {"Mo": [2.74, 2.74, 2.74, 2.74, 2.74, 2.74, 2.74, 2.74, 3.11, 3.11, 3.11, 3.11, 3.11, 3.11]}, "guest_Voronoi_volume_A3": 15.6, "largest_move_of_the_host_A": 0.04, "guest_Bader_charge_e": -0.56}}], "at_the_boundary": [{"form": "in place of Mo, 0.5 Å from the plane (the tightest site)", "such_places_per_nm2": 3.36, "r²SCAN": {"site_without_the_guest": {"neighbours": "10 Mo at a mean 2.74 Å", "Voronoi_volume_A3": 14.9}, "guest_to_neighbours_A": {"Mo": [2.4, 2.45, 2.52, 2.65, 2.71, 2.71, 2.83, 2.83, 2.84, 2.84]}, "guest_Voronoi_volume_A3": 14.2, "largest_move_of_the_host_A": 0.09, "guest_Bader_charge_e": -0.6, "segregation_energy_eV": -1.44}}, {"form": "interstitial, 0.8 Å from the plane", "such_places_per_nm2": 3.36, "r²SCAN": {"nearest_site_of_the_clean_cell_A": 1.79, "guest_to_neighbours_A": {"Mo": [2.33, 2.4, 2.46, 2.67, 2.67, 2.7, 2.77, 2.77, 2.8, 2.81]}, "guest_Voronoi_volume_A3": 13.5, "largest_move_of_the_host_A": 0.55, "guest_Bader_charge_e": -0.47, "segregation_energy_eV": -1.22}}, {"form": "in place of Mo, 0.8 Å from the plane", "such_places_per_nm2": 3.36, "r²SCAN": {"site_without_the_guest": {"neighbours": "11 Mo at a mean 2.83 Å", "Voronoi_volume_A3": 16.2}, "guest_to_neighbours_A": {"Mo": [2.53, 2.53, 2.63, 2.75, 2.75, 2.8, 2.84, 2.92, 2.92, 3.03, 3.03]}, "guest_Voronoi_volume_A3": 15.8, "largest_move_of_the_host_A": 0.12, "guest_Bader_charge_e": -0.67, "segregation_energy_eV": -0.7}}, {"form": "near a site of Mo, whose atom it has pushed into a hole, 1.8 Å from the plane", "such_places_per_nm2": 3.36, "r²SCAN": {"site_without_the_guest": {"neighbours": "13 Mo at a mean 3.01 Å", "Voronoi_volume_A3": 18.6}, "guest_off_that_site_A": 0.89, "guest_to_neighbours_A": {"Mo": [2.32, 2.41, 2.44, 2.68, 2.68, 2.76, 2.76, 2.85, 2.85]}, "guest_Voronoi_volume_A3": 13.9, "largest_move_of_the_host_but_for_the_pushed_atom_A": 0.28, "guest_Bader_charge_e": -0.43, "segregation_energy_eV": -0.63}}, {"form": "in place of Mo, 1.8 Å from the plane", "such_places_per_nm2": 3.36, "r²SCAN": {"site_without_the_guest": {"neighbours": "11 Mo at a mean 2.80 Å", "Voronoi_volume_A3": 15.4}, "guest_to_neighbours_A": {"Mo": [2.48, 2.57, 2.57, 2.63, 2.75, 2.75, 2.77, 2.77, 2.89, 2.89, 3.0]}, "guest_Voronoi_volume_A3": 14.6, "largest_move_of_the_host_A": 0.24, "guest_Bader_charge_e": -0.6, "segregation_energy_eV": -0.61}}, {"form": "on a site of Mo, whose atom it has pushed into a hole, 1.8 Å from the plane", "such_places_per_nm2": 3.36, "r²SCAN": {"site_without_the_guest": {"neighbours": "7 Mo at a mean 2.68 Å", "Voronoi_volume_A3": 16.2}, "guest_off_that_site_A": 0.48, "guest_to_neighbours_A": {"Mo": [2.43, 2.46, 2.53, 2.55, 2.78, 2.78, 2.81, 2.81, 2.84, 2.84, 3.04]}, "guest_Voronoi_volume_A3": 14.2, "largest_move_of_the_host_but_for_the_pushed_atom_A": 0.47, "guest_Bader_charge_e": -0.51, "segregation_energy_eV": -0.2}}, {"form": "in place of Mo, 1.0 Å from the plane (the roomiest site)", "such_places_per_nm2": 3.36, "r²SCAN": {"site_without_the_guest": {"neighbours": "13 Mo at a mean 3.01 Å", "Voronoi_volume_A3": 18.6}, "guest_to_neighbours_A": {"Mo": [2.71, 2.71, 2.71, 2.73, 2.74, 2.75, 3.0, 3.09, 3.1, 3.11, 3.21, 3.22]}, "guest_Voronoi_volume_A3": 18.2, "largest_move_of_the_host_A": 0.1, "guest_Bader_charge_e": -0.49, "segregation_energy_eV": 0.07}}], "lowest_form": {"segregation_energy_eV": {"r²SCAN": -1.44, "PBEsol": -1.24, "RPBE": -1.29}, "agreement": "The methods agree on the sign. In r²SCAN, PBEsol and RPBE the boundary binds the guest. They span 0.20 eV, or 14% of the largest."}, "cohesion": {"method": "The cell is parted at the weakest cut that was found for the clean boundary (others may be as weak) by 13 Å of vacuum, with a dipole correction, and relaxed. The change in the work of separation is the guest's energy on the faces less that in its lowest form at the boundary (Rice and Wang's measure), so a positive one strengthens it and a negative one embrittles it. This is ideal brittle parting, with no plasticity, and it matters only as far as the guest gathers there. r²SCAN relaxed 3 of the potential's forms on the faces. Some places that would also draw an added Mo atom out of the perfect crystal aren't counted for an added guest.", "lab_check": "This sort passed its lab check, of the sign of a guest's effect on cohesion in metals. Most of those measurements are loose, and the size of the change is unchecked.", "with_the_guest_in_its_lowest_form_on_or_just_under_either_face": {"form": "in place of Mo, in the outermost plane of a face", "r²SCAN": {"site_without_the_guest": {"neighbours": "6 Mo at a mean 2.73 Å"}, "guest_to_neighbours_A": {"Mo": [2.5, 2.67, 2.69, 2.69, 2.9, 2.9, 2.93]}, "largest_move_of_the_host_A": 0.13, "guest_Bader_charge_e": -0.56, "change_in_work_function_eV": 0.18, "segregation_energy_eV": -1.45}, "change_in_work_of_separation_eV_per_guest": {"r²SCAN": -0.01, "PBEsol": -0.15, "RPBE": -0.05}, "at_this_coverage": {"r²SCAN": {"J_m2": 0.0, "percent_of_the_clean_work": 0.0}}, "agreement": "In PBEsol it lowers the work of separation of the boundary. In r²SCAN and RPBE the value is within 0.05 eV of zero. They span 0.14 eV, or 93% of the largest."}, "with_the_guest_left_where_that_cut_finds_it": "the same form"}, "structure": {"about": "The lowest form at the boundary, relaxed in r²SCAN, in Å, from the guest outwards. The boundary is normal to z.", "cell": [[6.684, 6.684, 0.0], [-6.684, 6.684, 0.0], [0.0, 0.0, 25.712]], "atoms": "Si 0.00 0.00 0.00; Mo 0.00 0.74 -2.29; Mo 0.00 0.90 2.28; Mo 0.00 -2.18 1.27; Mo 0.00 -2.31 -1.29; Mo -2.20 1.58 0.03; Mo 2.20 1.58 0.03; Mo -2.19 -0.85 -1.59; Mo 2.19 -0.85 -1.59; Mo -2.19 -0.66 1.69; Mo 2.19 -0.66 1.69; Mo 0.00 3.05 0.41; Mo 0.00 -1.38 3.84; Mo 0.00 -1.55 -3.78; Mo 2.22 2.17 -2.71; Mo -2.22 2.17 -2.71; Mo -2.22 2.34 2.72; Mo 2.22 2.34 2.72; Mo 2.27 -3.60 0.40; Mo -2.27 -3.60 0.40; Mo -4.45 0.07 0.00; Mo 4.45 0.07 0.00; Mo -2.22 -0.07 -4.28; Mo 2.22 -0.07 -4.28; Mo 0.00 3.65 -3.21; Mo -2.22 0.12 4.33; Mo 2.22 0.12 4.33; Mo 2.23 -2.85 3.27; Mo -2.23 -2.85 3.27; Mo -2.22 -3.03 -3.22; Mo 2.22 -3.03 -3.22; Mo 0.00 3.82 3.27; Mo 0.00 1.43 -4.83; Mo -2.24 4.34 -1.30; Mo 2.25 4.34 -1.30; Mo -4.46 0.75 -2.32; Mo 4.46 0.75 -2.32; Mo 0.00 -5.08 0.02; Mo 4.46 0.90 2.31; Mo -4.46 0.90 2.31; Mo 0.00 1.61 4.86; Mo 0.00 -4.34 2.72; Mo 4.47 -2.18 1.27; Mo -4.47 -2.18 1.27; Mo 0.00 -4.51 -2.72; Mo 4.44 -1.38 3.83; Mo -4.44 -1.38 3.83; Mo 0.00 5.81 -1.62; Mo -4.44 -1.55 -3.77; Mo 4.45 -1.55 -3.77; Mo 0.00 6.01 1.74; Mo 0.00 -0.81 -6.39; Mo 0.00 -3.59 5.38; Mo 0.00 -0.61 6.44; Mo -2.22 2.90 -5.35; Mo 2.23 2.90 -5.35; Mo 0.00 -3.79 -5.35; Mo 2.23 3.10 5.39; Mo -2.23 3.10 5.39; Mo 2.23 -2.10 5.91; Mo -2.23 -2.10 5.91; Mo -2.22 -2.30 -5.87; Mo 2.23 -2.30 -5.87; Mo -4.45 1.42 -4.83; Mo 4.46 1.42 -4.83; Mo 4.46 1.62 4.85; Mo -4.46 1.62 4.85; Mo -2.23 0.68 -6.93; Mo 2.23 0.68 -6.93; Mo 0.00 4.39 -5.86; Mo -2.23 0.88 6.96; Mo 2.23 0.88 6.96; Mo 0.00 4.58 5.90; Mo 0.00 2.16 -7.45; Mo -4.45 -0.81 -6.39; Mo 4.45 -0.81 -6.39; Mo 4.45 -0.61 6.44; Mo -4.45 -0.61 6.44; Mo 0.00 2.37 7.49; Mo 0.00 6.60 -4.29; Mo 0.00 -6.57 4.34; Mo 0.00 -2.83 8.00; Mo 0.00 -3.04 -7.98; Mo 2.23 -4.31 7.48; Mo -2.23 -4.31 7.48; Mo -2.23 -1.55 -8.50; Mo 2.23 -1.55 -8.50; Mo -2.23 -1.33 8.55; Mo 2.23 -1.33 8.55; Mo -4.45 2.16 -7.45; Mo 4.46 2.16 -7.45; Mo 0.00 -0.05 -9.00; Mo -2.23 3.64 -7.98; Mo 2.23 3.64 -7.98; Mo 0.00 0.15 9.06; Mo 0.00 -5.81 6.97; Mo -2.23 3.85 8.00; Mo 2.23 3.85 8.00; Mo 0.00 -6.01 -6.93; Mo 0.00 5.13 -8.49; Mo -2.23 1.42 -9.57; Mo 2.23 1.42 -9.57; Mo 2.23 1.63 9.63; Mo -2.23 1.63 9.63; Mo -4.45 -0.05 -9.01; Mo 4.46 -0.05 -9.00; Mo 0.00 5.35 8.55; Mo 4.46 0.15 9.06; Mo -4.46 0.15 9.06; Mo 0.00 2.90 -10.12; Mo 0.00 3.12 10.11; Mo 0.00 -2.14 10.53; Mo 0.00 -2.34 -10.54; Mo 0.00 -5.05 9.63; Mo 0.00 -5.27 -9.57; Mo 2.23 -3.57 10.11; Mo -2.23 -3.57 10.11; Mo -2.23 -3.79 -10.12; Mo 2.23 -3.79 -10.13; Mo 2.23 -0.78 -11.09; Mo -2.23 -0.78 -11.10; Mo -2.23 -0.52 11.24; Mo 2.23 -0.52 11.24; Mo 0.00 0.96 11.54; Mo -2.23 4.35 -10.54; Mo 2.23 4.35 -10.54; Mo 0.00 0.73 -11.60; Mo -4.46 -2.14 10.53; Mo 4.46 -2.14 10.53; Mo -4.46 0.96 11.54; Mo 4.46 0.96 11.54; Mo -4.46 0.73 -11.60; Mo 4.46 0.73 -11.60; Mo 0.00 5.91 -11.09; Mo -2.23 2.14 -12.41; Mo 2.23 2.14 -12.41; Mo 0.00 6.16 11.24; Mo 0.00 -1.52 -12.85; Mo 0.00 -4.54 -12.41; Mo 0.00 3.65 -12.83; Mo -2.23 -3.03 -12.83; Mo 2.23 -3.03 -12.83; Mo -4.46 -1.52 -12.85; Mo 4.46 -1.52 -12.85"}, "run_times": ["relaxations with the learned potential PET-MAD, which propose the guest's sites, 3 runs (128 to 144 atoms): 60 to 176 s each on 16 vCPUs (AMD EPYC, Intel Xeon).", "r²SCAN relaxation, 15 runs (128 to 145 atoms): 150 to 1,090 s each on 8 vCPUs (AMD EPYC, Intel Xeon).", "r²SCAN single point, with a search for lower electronic states, in the DFT code, 9 runs (128 to 145 atoms): 340 to 1,638 s each on 16 vCPUs (AMD EPYC, Intel Xeon).", "r²SCAN single point, with a search for lower electronic states, in the DFT code, 3 runs (128 to 144 atoms): 38 to 69 s each on one H200.", "PBEsol stresses of the perfect crystal, for its lattice, in the DFT code (1 atoms): 5 s on 16 vCPUs (AMD EPYC).", "PBEsol single point, with a search for lower electronic states, in the DFT code, 5 runs (128 to 144 atoms): 20 to 28 s each on one H200.", "PBEsol single point, with a search for lower electronic states, in the DFT code (128 atoms): 144 s on 16 vCPUs (AMD EPYC).", "RPBE stresses of the perfect crystal, for its lattice, in the DFT code (1 atoms): 4 s on 16 vCPUs (AMD EPYC).", "RPBE single point, with a search for lower electronic states, in the DFT code, 5 runs (128 to 144 atoms): 19 to 29 s each on one H200.", "RPBE single point, with a search for lower electronic states, in the DFT code (128 atoms): 100 s on 16 vCPUs (AMD EPYC).", "r²SCAN relaxation, in which at least one calculation stopped for want of memory: 480 s on 8 vCPUs (AMD EPYC).", "r²SCAN relaxation, 5 runs (144 atoms): 15 to 19 s each on one H200."]}